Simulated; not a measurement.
{"series": "Ordered monolayers: R = octadecyl; Ge(100)-(2×1), with one H on each dimer atom; 3.13 molecules per nm²", "what_changes": "the head", "about": "These values are gathered from the members' own records, and the series may have further members that aren't given here. A pair of members is compared in the methods that have both. The methods disagree on it if two put it in opposite orders, each by more than any stated margin, and it's otherwise too close to tell if one is within that margin. Signs are counted likewise. A percentage is null where the mean size is within the margin. Agreement between methods doesn't show that they're right.", "quantities": [{"quantity": "the energy of the equation, per molecule, in eV", "methods_and_checks": ["Plane-wave PAW DFT in VASP 6.6.1, at 0 K with no vibrations. rev-vdW-DF2 relaxed the structures, and r²SCAN+rVV10, optB88-vdW and BEEF-vdW are single points on those. These calculations missed our marks against measured monolayers, as their changes of work function are off by 69 to 87%, mostly too negative, and their energies are unchecked. A second, harder search of 55 random layers found a packing over 0.1 eV lower for 3 of them, by up to 0.3 eV (16%). It moved their changes of work function, which depend strongly on the packing, by about 0.14 eV (12%) on average, and by up to 1.6 eV."], "members": [{"member": "Ge–H* + R–CH=CH₂ → Ge–CH₂CH₂R*", "rev-vdW-DF2": -2.85, "r²SCAN+rVV10": -3.0, "optB88-vdW": -3.5, "BEEF-vdW": -2.22}, {"member": "Ge–H* + R–C≡CH → Ge–CH=CHR*", "rev-vdW-DF2": -3.39, "r²SCAN+rVV10": -3.51, "optB88-vdW": -4.02, "BEEF-vdW": -2.83}], "agreement": {"margin": 0.1, "all methods": {"on_each_member's_sign": {"agree": 2, "disagree": 0}, "on_each_pair's_order": {"agree": 1, "disagree": 0}}, "r²SCAN+rVV10 against rev-vdW-DF2": {"on_each_member's_sign": {"agree": 2, "disagree": 0}, "on_each_pair's_order": {"agree": 1, "disagree": 0}, "mean_difference": -0.135, "mean_absolute_difference_as_percent_of_the_mean_size": 4.3, "mean_absolute_difference_in_changes_between_members_as_percent_of_their_mean_size": 5.6}, "optB88-vdW against rev-vdW-DF2": {"on_each_member's_sign": {"agree": 2, "disagree": 0}, "on_each_pair's_order": {"agree": 1, "disagree": 0}, "mean_difference": -0.64, "mean_absolute_difference_as_percent_of_the_mean_size": 20.5, "mean_absolute_difference_in_changes_between_members_as_percent_of_their_mean_size": 3.7}, "BEEF-vdW against rev-vdW-DF2": {"on_each_member's_sign": {"agree": 2, "disagree": 0}, "on_each_pair's_order": {"agree": 1, "disagree": 0}, "mean_difference": 0.595, "mean_absolute_difference_as_percent_of_the_mean_size": 19.1, "mean_absolute_difference_in_changes_between_members_as_percent_of_their_mean_size": 13.0}}}, {"quantity": "the change of work function, in eV", "methods_and_checks": ["Plane-wave PAW DFT in VASP 6.6.1, at 0 K with no vibrations. rev-vdW-DF2 relaxed the structures, and r²SCAN+rVV10, optB88-vdW and BEEF-vdW are single points on those. These calculations missed our marks against measured monolayers, as their changes of work function are off by 69 to 87%, mostly too negative, and their energies are unchecked. A second, harder search of 55 random layers found a packing over 0.1 eV lower for 3 of them, by up to 0.3 eV (16%). It moved their changes of work function, which depend strongly on the packing, by about 0.14 eV (12%) on average, and by up to 1.6 eV."], "members": [{"member": "Ge–H* + R–CH=CH₂ → Ge–CH₂CH₂R*", "rev-vdW-DF2": -0.68, "r²SCAN+rVV10": -0.67, "optB88-vdW": -0.69, "BEEF-vdW": -0.7}, {"member": "Ge–H* + R–C≡CH → Ge–CH=CHR*", "rev-vdW-DF2": -0.77, "r²SCAN+rVV10": -0.78, "optB88-vdW": -0.77, "BEEF-vdW": -0.79}], "agreement": {"margin": 0.3, "all methods": {"on_each_member's_sign": {"agree": 2, "disagree": 0}, "on_each_pair's_order": {"agree": 0, "disagree": 0, "too_close_to_tell": 1}}, "r²SCAN+rVV10 against rev-vdW-DF2": {"on_each_member's_sign": {"agree": 2, "disagree": 0}, "on_each_pair's_order": {"agree": 0, "disagree": 0, "too_close_to_tell": 1}, "mean_difference": 0.0, "mean_absolute_difference_as_percent_of_the_mean_size": 1.4, "mean_absolute_difference_in_changes_between_members_as_percent_of_their_mean_size": null}, "optB88-vdW against rev-vdW-DF2": {"on_each_member's_sign": {"agree": 2, "disagree": 0}, "on_each_pair's_order": {"agree": 0, "disagree": 0, "too_close_to_tell": 1}, "mean_difference": -0.005, "mean_absolute_difference_as_percent_of_the_mean_size": 0.7, "mean_absolute_difference_in_changes_between_members_as_percent_of_their_mean_size": null}, "BEEF-vdW against rev-vdW-DF2": {"on_each_member's_sign": {"agree": 2, "disagree": 0}, "on_each_pair's_order": {"agree": 0, "disagree": 0, "too_close_to_tell": 1}, "mean_difference": -0.02, "mean_absolute_difference_as_percent_of_the_mean_size": 2.8, "mean_absolute_difference_in_changes_between_members_as_percent_of_their_mean_size": null}}}]}